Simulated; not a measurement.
{"series": "Adsorption of N2 on H-ended (100) faces", "what_changes": "the semiconductor", "about": "These values are gathered from the members' own records, and the series may have further members that aren't given here. A pair of members is compared in the methods that have both. The methods disagree on it if two put it in opposite orders, each by more than any stated margin, and it's otherwise too close to tell if one is within that margin. Signs are counted likewise. A percentage is null where the mean size is within the margin. Agreement between methods doesn't show that they're right.", "quantities": [{"quantity": "adsorption energy, in eV", "methods_and_checks": ["Plane-wave PAW DFT, with one adsorbate in a periodic slab's cell. A learned potential proposed the poses, r²SCAN+rVV10 relaxed the best, and the other functionals took its lowest structure, which they relaxed again on metals and left as it was elsewhere, so another form may be lower in them. Each value is for the lowest structure found in which the adsorbate stays whole, counted from the clean slab and the free adsorbate, and is negative for binding. A member that reacted in every start, or in effect in its lowest structure, is missing. Reactions weren't searched for and no barrier was calculated, so a member with no remark on a lower product may be only metastable too. Members can also differ in their cell, as each one's coverage shows, and unlike surfaces in their slab's thickness and in how fully they're ended."], "members": [{"member": "Si(100)-(2×1), with one H on each dimer atom", "note": "0.8 per nm²; no bond to the surface; its class is unchecked against measurements", "r²SCAN+rVV10": -0.1, "rev-vdW-DF2": -0.1, "RPBE-D3": -0.1, "HSE06-D3": -0.14, "ωB97M-V": -0.13}, {"member": "Si₀.₅Ge₀.₅(100)-(2×1), with one H on each dimer atom", "note": "0.8 per nm²; no bond to the surface; its class is unchecked against measurements", "r²SCAN+rVV10": -0.12, "rev-vdW-DF2": -0.11, "RPBE-D3": -0.11, "HSE06-D3": -0.15, "ωB97M-V": -0.15}, {"member": "Ge(100)-(2×1), with one H on each dimer atom", "note": "0.8 per nm²; no bond to the surface; its class is unchecked against measurements", "r²SCAN+rVV10": -0.12, "rev-vdW-DF2": -0.1, "RPBE-D3": -0.11, "HSE06-D3": -0.15, "ωB97M-V": -0.15}], "agreement": {"margin": 0.05, "all methods": {"on_each_member's_sign": {"agree": 3, "disagree": 0}, "on_each_pair's_order": {"agree": 0, "disagree": 0, "too_close_to_tell": 3}}, "rev-vdW-DF2 against r²SCAN+rVV10": {"on_each_member's_sign": {"agree": 3, "disagree": 0}, "on_each_pair's_order": {"agree": 0, "disagree": 0, "too_close_to_tell": 3}, "mean_difference": 0.01, "mean_absolute_difference_as_percent_of_the_mean_size": 8.8, "mean_absolute_difference_in_changes_between_members_as_percent_of_their_mean_size": null}, "RPBE-D3 against r²SCAN+rVV10": {"on_each_member's_sign": {"agree": 3, "disagree": 0}, "on_each_pair's_order": {"agree": 0, "disagree": 0, "too_close_to_tell": 3}, "mean_difference": 0.00667, "mean_absolute_difference_as_percent_of_the_mean_size": 5.9, "mean_absolute_difference_in_changes_between_members_as_percent_of_their_mean_size": null}, "HSE06-D3 against r²SCAN+rVV10": {"on_each_member's_sign": {"agree": 3, "disagree": 0}, "on_each_pair's_order": {"agree": 0, "disagree": 0, "too_close_to_tell": 3}, "mean_difference": -0.0333, "mean_absolute_difference_as_percent_of_the_mean_size": 29.4, "mean_absolute_difference_in_changes_between_members_as_percent_of_their_mean_size": null}, "ωB97M-V against r²SCAN+rVV10": {"on_each_member's_sign": {"agree": 3, "disagree": 0}, "on_each_pair's_order": {"agree": 0, "disagree": 0, "too_close_to_tell": 3}, "mean_difference": -0.03, "mean_absolute_difference_as_percent_of_the_mean_size": 26.5, "mean_absolute_difference_in_changes_between_members_as_percent_of_their_mean_size": null}}}]}